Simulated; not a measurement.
{"formula": "Gd6NiCl10", "space_group": "P-1", "property": "magnetic ordering temperature, exchange couplings and magnons", "method": {"name": "r²SCAN+rVV10 fit to collinear orders' energies, with a classical Monte Carlo", "program": "The DFT code and UppASD 6.0.2", "known_error": "Our tests had too few crystals with such spins to give its error."}, "notes": ["These values belong to the calculated collinear order, which may well not be the real one, and another order would have others.", "The couplings are from the energies of collinear orders, with the relaxed crystal held. 22 runs were made, in cells of up to 34 atoms. The k-meshes have 24 to 48 points.", "The model leaves out anisotropy, which can hold a collinear order against a small gain.", "The Curie–Weiss temperature is much rougher than an ordering temperature, and can have the wrong sign where couplings compete.", "A coupling's neighbours are the number of such pairs that an atom of its first site has, on average.", "With the same couplings, quantum spins S would have mean-field and Curie–Weiss temperatures (S + 1)/S times as large as these classical ones.", "The model leaves out the spins' dipolar energy, which matters where they order at a few kelvin.", "An element's sites are numbered as they come in the structure.", "The remaining notes are on the crystal's structure and ground state.", "r²SCAN+rVV10 can choose the wrong magnetic order, or give one to a crystal that really has none."], "caution": "Some of these results are doubtful; see the notes after them.", "values": {"neel_temperature_K": null, "mean_field_temperature_K": null, "curie_weiss_temperature_K": -190, "model_keeps_the_order": false, "magnon_bandwidth_meV": null, "mean_spins_with_what_they_induce_μB": {"Gd1": 7.0, "Gd2": 7.0, "Gd3": 7.0}, "chief_couplings": [{"pair": "Gd1–Gd3", "distance_Å": 3.61, "neighbours": 1, "spins": "parallel", "J_meV": -5.9}, {"pair": "Gd1–Gd3", "distance_Å": 3.86, "neighbours": 1, "spins": "opposed", "J_meV": -12.1}, {"pair": "Gd2–Gd3", "distance_Å": 3.66, "neighbours": 1, "spins": "parallel", "J_meV": -8.9}, {"pair": "Gd2–Gd3", "distance_Å": 3.76, "neighbours": 1, "spins": "opposed", "J_meV": -13.8}, {"pair": "Gd1–Gd2", "distance_Å": 3.71, "neighbours": 1, "spins": "opposed", "J_meV": -9.6}, {"pair": "Gd1–Gd2", "distance_Å": 3.71, "neighbours": 1, "spins": "parallel", "J_meV": -8.6}, {"pair": "Gd1–Gd2", "distance_Å": 5.62, "neighbours": 1, "spins": "parallel", "J_meV": -0.6}, {"pair": "Gd2–Gd2", "distance_Å": 4.2, "neighbours": 1, "spins": "opposed", "J_meV": -3.7}, {"pair": "Gd2–Gd2", "distance_Å": 5.21, "neighbours": 1, "spins": "opposed", "J_meV": -9.4}, {"pair": "Gd1–Gd1", "distance_Å": 4.29, "neighbours": 1, "spins": "opposed", "J_meV": -5.0}, {"pair": "Gd3–Gd3", "distance_Å": 5.28, "neighbours": 1, "spins": "opposed", "J_meV": -9.9}]}, "structure": {"cell": {"a": 7.04, "b": 8.78, "c": 8.751, "alpha": 110.89, "beta": 97.14, "gamma": 107.52}, "sites": [["Gd", "2i", 0.0158, 0.6828, 0.8878], ["Gd", "2i", 0.1325, 0.0458, 0.7484], ["Gd", "2i", 0.3782, 0.1525, 0.1992], ["Ni", "1a", 0, 0, 0], ["Cl", "2i", 0.0949, 0.3699, 0.834], ["Cl", "2i", 0.1922, 0.7276, 0.6318], ["Cl", "2i", 0.2603, 0.0751, 0.4598], ["Cl", "2i", 0.3844, 0.4802, 0.2842], ["Cl", "2i", 0.4445, 0.8248, 0.0764]], "relaxed_in": "r²SCAN+rVV10", "starting_structure": "a guess, made by putting other elements into another crystal's structure, and relaxing or resizing it with learned potentials"}, "ground_state": {"method": "r²SCAN+rVV10", "program": "dft", "energy_above_hull_meV_per_atom": 5, "magnetic_order": "antiferromagnetic"}, "notes_on_the_results": {"notes": ["They are fitted to E = −Σ J e·e over pairs of unit vectors, so a positive J favours parallel spins. There are 16 couplings, out to 5.7 Å, which take in those of longer bonds. Of the couplings, 5 are too small to tell from none, and taken as none. The fit has no separate term for one bond within that reach, at 5.29 Å, so its coupling is either missing or taken in by others. The fit misses the energies by 0.23 meV per spin, where those energies span 33 meV per spin.", "All of one atom's couplings add up to: Gd1 +11.6, Gd2 +18.4, Gd3 +21.0 meV. In such a sum each counts as positive where it favours this order. In the model, parallel spins lie 33 meV per spin above this order, with the structure held.", "Cooled in UppASD, the model ends in a spiral or canted state, 0.54 meV per spin below this order. That gain is 6.0% of the cooled state's energy. In that state the Gd1–Gd3 pairs at 3.61 Å that are parallel in this order have a mean cosine of +0.30, and the Gd1–Gd2 pairs at 3.71 Å that are parallel in this order have a mean cosine of +0.06.", "In a classical Monte Carlo (UppASD) it is disordered even at a twenty-fifth of the 70 K of mean field, so no ordering temperature or magnons are given.", "The remaining notes are on the crystal's structure and ground state.", "At its size, the gap in r²SCAN+rVV10 is typically 20 to 40% too narrow, by our tests, and can be under half the real one."]}, "run_times": {"this_property": ["r²SCAN+rVV10 single point, 22 runs (spin-polarised): from 20 s to 2.0 min (both of those: 34 atoms, 24 k-points) on 16 vCPUs, summing to 19 min.", "UppASD, classical Heisenberg Monte Carlo temperature scan with the model's ground state (6 spins and 18 couplings per cell, supercells of some thousands of spins): 35 s on 16 vCPUs (Intel Xeon).", "Together these used 5.1 vCPU-hours."]}}